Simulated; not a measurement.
{"formula": "CaSn2O5", "space_group": "P-1", "property": "elastic stiffness", "method": {"name": "r²SCAN, from the stresses under strains of about 1% with the atoms relaxed, at 0 K", "program": "dft", "known_error": "In our tests of r²SCAN on semiconductors and insulators without moments, the bulk modulus was typically 6% from the measured one (167 crystals), and the shear modulus 4%, mostly too high (57)."}, "notes": ["The constants are the independent ones, in Voigt's notation, with x along a and y in the plane of a and b.", "The first three moduli are a polycrystal's, as Hill's means of Reuss's and Voigt's bounds, and they give the sound speeds and the Debye temperature. The hydrostatic bulk modulus is a single crystal's, in the limit of zero pressure. The minimum conductivity is Cahill's estimate of what vibrations alone would carry in the same solid fully disordered, at high temperature, and isn't the crystal's.", "An elastically stable crystal can still have unstable vibrations.", "The values leave out spin–orbit coupling.", "The remaining notes are on the crystal's structure and ground state.", "The gap of an oxide of Zn, Cd, In or tetravalent Sn in r²SCAN is often half the real one."], "caution": "The crystal's structure or ground state is in some doubt; see the notes after the results.", "values": {"bulk_modulus_GPa": 148, "shear_modulus_GPa": 56.2, "young_modulus_GPa": 150, "poisson_ratio": 0.33, "elastically_stable": true, "elastic_constants_GPa": {"C11": 255, "C12": 131, "C13": 92.6, "C22": 203, "C23": 107, "C33": 221, "C44": 53.5, "C55": 63.0, "C66": 67.3, "C14": 11.9, "C15": 8.4, "C16": -4.7, "C24": 17.7, "C25": 17.8, "C26": 3.3, "C34": -17.4, "C35": -7.4, "C36": 15.6, "C45": 12.1, "C46": 7.1, "C56": 6.6}, "density_g_per_cm3": 5.66, "hydrostatic_bulk_modulus_GPa": 146, "bulk_modulus_bounds_GPa": [146, 149], "shear_modulus_bounds_GPa": [52.3, 60.0], "universal_anisotropy_index": 0.76, "bulk_over_shear_modulus": 2.63, "young_moduli_along_x_y_z_GPa": [165, 107, 140], "linear_compressibilities_along_x_y_z_per_TPa": [1.68, 2.54, 2.61], "longitudinal_sound_speed_km_per_s": 6.27, "transverse_sound_speed_km_per_s": 3.15, "mean_sound_speed_km_per_s": 3.53, "debye_temperature_K": 446, "minimum_lattice_thermal_conductivity_W_per_m_K": 1.3}, "structure": {"cell": {"a": 5.417, "b": 6.108, "c": 7.461, "alpha": 108.29, "beta": 92.13, "gamma": 114.24}, "sites": [["Ca", "2i", 0.3464, 0.7024, 0.2499], ["Sn", "1a", 0, 0, 0], ["Sn", "1b", 0, 0, 0.5], ["Sn", "2i", 0.3706, 0.7363, 0.7628], ["O", "2i", 0.0256, 0.669, 0.871], ["O", "2i", 0.2032, 0.0309, 0.2626], ["O", "2i", 0.263, 0.8581, 0.5656], ["O", "2i", 0.3036, 0.371, 0.6477], ["O", "2i", 0.407, 0.1786, 0.9767]], "relaxed_in": "r²SCAN", "starting_structure": "a guess, made by putting other elements into another crystal's structure, and relaxing or resizing it with learned potentials"}, "ground_state": {"method": "r²SCAN", "program": "dft", "energy_above_hull_meV_per_atom": 68, "magnetic_order": "none"}, "notes_on_the_results": {"notes": ["The remaining notes are on the crystal's structure and ground state.", "Learned potentials relaxed some other structures of this formula and put them higher, and DFT didn't calculate them, so one may still be lower."]}, "run_times": {"this_property": ["r²SCAN relaxation in a fixed cell for the elastic constants, 13 runs (16 atoms, 100 k-points): from 14 s (2 steps) to 24 s (5 steps) on 16 vCPUs (AMD EPYC), summing to 4.0 min."]}}